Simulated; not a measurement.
{"film": "amorphous In₂O₃ (in cells of 150 atoms)", "defect": "one H in an oxygen vacancy", "series": "Single H atoms in oxygen vacancies in amorphous In₂O₃ (in cells of 150 atoms), from site to site", "method": "Plane-wave PAW DFT in our DFT code, at the one k-point (¼, ¼, ¼) and at the film's own fixed lattice. r²SCAN found the structures, with the middle of a smooth cutoff at 330 eV in the searches and then at 540 eV. HSE06, DD-PBE0 and HISS are single points at those structures, at 510 eV. DD-PBE0 has 1/ε∞ = 0.238 of exact exchange, by the film's calculated ε∞, and HISS is a double range-separated hybrid. An even number of electrons was relaxed without spin, and then tested for a lower magnetic state in r²SCAN, but in the hybrids only at saddles with a narrow gap. \"HSE06, relaxed\" is no single point, but has each structure converged again in HSE06. At each charge DFT relaxed starting structures about the site, and for a full shell that stayed there a learned potential proposed more. The lowest form at the site was taken, which needn't be the lowest in the cell. Where hops were searched, it then settled, step by step, into any lower minimum that it reaches with its electrons kept, either over less than 0.2 eV or, if that minimum is no hop away, by a way no higher than its lowest hop. Values are for the settled form unless they say otherwise. Only forms with the H on metal were searched, and a hydroxyl beside trapped electrons may lie lower, as one did by 1.1 eV in r²SCAN in a cell of amorphous SnO₂. Further electrons count as the defect's if a metal within 4.2 Å of the H has a good share of them, so their trap may be a new bond beside it. Some starts at −1 moved metals, an O or the H by 1 to 3 Å to make room for one, and how fast such a form arises is unknown. The learned potential followed up only the first round of those starts, and only where that gave a new or lower form. A hop moves an O or H by over 1.5 Å to another site, or changes what an H is bonded to. It keeps any trapped electrons at every minimum and saddle on its way, and in r²SCAN has a barrier back of at least 0.15 eV. Its barrier is r²SCAN's highest saddle over the start, with no zero-point energy or correction for images. Where it has several, those within 0.1 eV of that one were tested too, and some lower ones, as where its prefactor is large. Its rate adds the waiting time over any of them that lengthens the wait by a quarter or more in some method. An untested one may still be the slowest. A rate is along that one way, and counts no time in any minimum but the start. A hop's end may fall further. A single hop may be undone, so these aren't the activation energies of diffusion. Climbing-image nudged elastic bands (NEBs) ran towards the likeliest neighbouring minima. A saddle was sought at each hump, and any that converged was relaxed down both sides, until saddles, or NEBs with no hump, joined the two ends, or a few rounds had run. The lowest hops found are given, with each sort of end in turn. Rates are from harmonic transition-state theory with quantum modes and no thermal expansion, times Skodje and Truhlar's tunnelling factor for a parabolic barrier. A prefactor is one saddle's rate divided by exp(−barrier/kT), so it includes the zero-point energy, which the barrier leaves out. Every method's rate has r²SCAN's prefactor, in which any other mode within 15 cm⁻¹ of zero counts as 15. The modes are the whole cell's, at the lower cutoff. Structures and charges are r²SCAN's. A metal counts as bonded to O and to H within 2.65 and 2.45 Å for In. A bond to O is broken or made if it passes that by 0.15 Å on both sides. Coordinates are in Å from the O, the vacant site, the H or the middle of two H.", "film's_making": "The film is modelled by 6 cubic and periodic cells of 150 atoms, with no surface and no hydrogen of their own. They're fully oxidised (In at +3), so no cation dopes them, and they have no carriers. A learned potential cooled each from a melt, at 30 K/ps from 1,900 to 700 K, at no pressure. 6 more of this film's cells were dropped for beginning to crystallise. r²SCAN relaxed the cells to zero pressure, though a cube keeps a shear stress, mostly of 1 to 2 GPa, and aged them: it put a vacancy (neutral, and +2) or a proton at each O, or a hydride beside each metal atom, relaxed, undid that and relaxed again, and kept forms that were over 0.04 eV lower with no O–O or metal–metal bond. A wider search can still find lower ones. A sputtered or ALD film isn't made so, and its structure may differ.", "known_errors": "A random sample of defects was repeated, across some tens of amorphous oxides of In or Sn with various other cations. At the same structures, 55 r²SCAN barriers differed in VASP by 0.04 eV (root mean square; 5% of their mean). Against the RPA at the same structures, 227 barriers differed by 14% of their mean in r²SCAN, 8% in HSE06, 7% in DD-PBE0 and 18% in HISS (root mean squares). On average r²SCAN's were 7% lower, and HISS's 7% higher. The following tests are of the same methods in amorphous In–Ga–Zn oxides, and not in this film. At 34 sites r²SCAN's search was repeated with twice the effort and another seed. Of their 50 lowest barriers, 37 stayed within 0.05 eV. The rest moved by a median of 24%, and three several-fold, mostly as the defect began in another form. At the full cutoff and with opposite finite differences, 12 hops' r²SCAN prefactors moved by 0.08 of a decade (root mean square; 20%), but the harmonic approximation itself wasn't tested. Converged again in cells eight times as large, in r²SCAN at the lower cutoff, 61 barriers moved by 0.10 eV (root mean square; 12% of their mean), and most where the defect rearranges the film widely. Nine more had saddles whose filled level lay over r²SCAN's conduction edge or within 0.3 eV of it, and at least four of those ionised. Even with their electrons kept at the defect, the nine fell by 25% on average (17% in HSE06 at those structures), and two by over 75%.", "lab_check": "Nothing that this method gives for defects in this film has been checked against measurements. Against six measured amorphous oxides with Sn or Mg, HSE06's gaps were on average 31% too narrow, and HISS's and DD-PBE0's 12 and 15% off (root mean squares). What follows is of the same method in oxides of In, Ga and Zn alone. We found no measured barrier or rate that is known to be this defect's, so these values are unchecked. Models of films' anneals and transistors' drift that were built on like calculations have missed their tests against measurements.", "cell": {"atoms": "In60 O90", "side_Å": 12.55, "film's_density_g/cm³": 7.01}, "site": "cell 3, site 67 (In4), an O that was chosen at random, apart from its cell's others", "charges": [{"charge": "+1", "start": {"vacant_O_site_in_the_perfect_film": {"its_metals_(and_how_many_O_each_has)": "In at 2.01 Å (5 O), In at 2.10 Å (6 O), In at 2.15 Å (5 O), In at 2.59 Å (6 O)", "Bader_charge_e": -1.29, "electron's_potential_energy_over_the_mean_at_O_eV": -0.0}, "hydrogen_is": "H on metal", "hydrogen": [{"nearest_O_Å": 2.566, "its_metals": "In at 1.78 Å (4 O), In at 2.11 Å (5 O), In at 2.40 Å (4 O)", "Bader_charge_e": -0.45}]}, "search": "49 relaxations at neighbouring places, 31 NEBs and 40 saddles", "hops": [{"hop": "from H on metal to a hydroxyl", "saddles_on_the_way": 1, "H_moves_Å": [1.36], "film's_change": {"furthest_move": "In by 0.37 Å", "bonds_made": "1 In–O"}, "saddle": {"its_unstable_mode_moves_most": "H", "hydrogen": [{"nearest_O_Å": 1.38, "next_O_Å": 2.62, "between_those_O_Å": 2.97, "nearest_O's_metals": "In at 2.12 Å (4 O), In at 2.27 Å (5 O), In at 2.41 Å (6 O), In at 2.42 Å (5 O)", "its_metals": "In at 1.95 Å (4 O), In at 2.30 Å (4 O)", "Bader_charge_e": 0.0}], "atoms_within_3.5_Å_of_the_moving_H_xyz": "H 0.00 0.00 0.00; O -0.77 -1.08 0.38; In 1.13 1.48 0.56; In 0.97 -2.06 -0.37; In -2.39 0.22 -0.54; O 1.01 0.16 2.41; O -1.30 0.78 -2.26; In -1.04 -0.08 2.56; O -2.19 1.05 1.33; In 0.76 0.68 -2.60; O 0.77 -1.54 -2.36; O 2.45 -1.93 0.94; O -0.04 2.69 2.06", "imaginary_wavenumber_cm⁻¹": 1246}, "end": {"hydrogen_is": "a hydroxyl", "hydrogen": [{"nearest_O_Å": 0.995, "next_O_Å": 2.53, "between_those_O_Å": 2.91, "nearest_O's_metals": "In at 2.18 Å (4 O), In at 2.41 Å (5 O), In at 2.45 Å (6 O), In at 2.51 Å (5 O)", "Bader_charge_e": 0.46}], "trapped_electrons": {"of_the_highest_filled_level": "In with 4 O has 20% (and gains 0.76 e), In with 5 O has 6% (and gains 0.19 e)", "closest_of_those_metals": "In–In at 3.16 Å, against 3.53 in the perfect film"}}, "end_over_the_start_eV": {"r²SCAN": 0.63, "HSE06": 0.62, "DD-PBE0": 0.62, "HISS": 0.9, "HSE06, relaxed": 0.61}, "barrier_eV": {"r²SCAN": 1.07, "HSE06": 1.14, "DD-PBE0": 1.14, "HISS": 1.43, "HSE06, relaxed": 1.14}, "barrier's_range_across_methods": {"eV": 0.36, "percent_of_their_mean": 30}, "zero-point_change_eV": -0.09, "rates": {"100 °C": {"prefactor_THz": 830.0, "log10_of_the_rate_per_second": {"r²SCAN": 0.5, "HSE06": -0.5, "DD-PBE0": -0.4, "HISS": -4.3, "HSE06, relaxed": -0.5}, "range_in_decades": 4.8, "H's_rate_over_D's": 3.6}, "250 °C": {"prefactor_THz": 270.0, "log10_of_the_rate_per_second": {"r²SCAN": 4.1, "HSE06": 3.4, "DD-PBE0": 3.5, "HISS": 0.7, "HSE06, relaxed": 3.4}, "range_in_decades": 3.4, "H's_rate_over_D's": 2.2}, "400 °C": {"prefactor_THz": 180.0, "log10_of_the_rate_per_second": {"r²SCAN": 6.3, "HSE06": 5.7, "DD-PBE0": 5.7, "HISS": 3.6, "HSE06, relaxed": 5.7}, "range_in_decades": 2.7, "H's_rate_over_D's": 1.8}}, "notes": ["At the end, in r²SCAN, the highest filled level lies over the conduction edge or within 0.3 eV of it, so in a larger cell the band may take its electrons."]}, {"hop": "from H on metal to a hydroxyl", "saddles_on_the_way": 1, "H_moves_Å": [3.15], "film's_change": {"furthest_move": "O by 0.50 Å"}, "saddle": {"its_unstable_mode_moves_most": "H", "hydrogen": [{"nearest_O_Å": 1.332, "next_O_Å": 2.91, "between_those_O_Å": 3.0, "nearest_O's_metals": "In at 2.17 Å (5 O), In at 2.20 Å (5 O), In at 2.27 Å (5 O)", "its_metals": "In at 2.07 Å (4 O), In at 2.16 Å (5 O), In at 2.43 Å (5 O)", "Bader_charge_e": 0.04}], "atoms_within_3.5_Å_of_the_moving_H_xyz": "H 0.00 0.00 0.00; O -0.83 -0.26 -1.01; In 1.36 0.43 1.49; In 1.20 -0.43 -1.74; In -2.15 -0.95 0.62; O 1.09 1.85 -1.97; O -0.68 -2.34 1.60; O 1.35 2.57 0.66; In -0.30 2.90 -0.69; O -1.85 0.01 2.40; O 1.12 -2.56 -1.27; In 1.11 -2.96 0.78; O 3.07 0.28 -1.08; O 0.30 1.65 3.02", "imaginary_wavenumber_cm⁻¹": 1334}, "end": {"hydrogen_is": "a hydroxyl", "hydrogen": [{"nearest_O_Å": 0.994, "next_O_Å": 1.85, "between_those_O_Å": 2.81, "nearest_O's_metals": "In at 2.17 Å (5 O), In at 2.29 Å (5 O), In at 2.30 Å (5 O)", "Bader_charge_e": 0.59}], "trapped_electrons": {"of_the_highest_filled_level": "In with 4 O has 24% (and gains 0.74 e), In with 5 O has 10% (and gains 0.29 e)", "closest_of_those_metals": "In–In at 3.03 Å, against 3.53 in the perfect film"}}, "end_over_the_start_eV": {"r²SCAN": -0.11, "HSE06": -0.15, "DD-PBE0": -0.14, "HISS": 0.09, "HSE06, relaxed": -0.16}, "barrier_eV": {"r²SCAN": 1.16, "HSE06": 1.27, "DD-PBE0": 1.26, "HISS": 1.59, "HSE06, relaxed": 1.26}, "barrier's_range_across_methods": {"eV": 0.43, "percent_of_their_mean": 33}, "zero-point_change_eV": -0.11, "rates": {"100 °C": {"prefactor_THz": 2900.0, "log10_of_the_rate_per_second": {"r²SCAN": -0.2, "HSE06": -1.7, "DD-PBE0": -1.6, "HISS": -6.0, "HSE06, relaxed": -1.5}, "range_in_decades": 5.8, "H's_rate_over_D's": 4.8}, "250 °C": {"prefactor_THz": 700.0, "log10_of_the_rate_per_second": {"r²SCAN": 3.6, "HSE06": 2.6, "DD-PBE0": 2.7, "HISS": -0.5, "HSE06, relaxed": 2.7}, "range_in_decades": 4.1, "H's_rate_over_D's": 2.4}, "400 °C": {"prefactor_THz": 420.0, "log10_of_the_rate_per_second": {"r²SCAN": 5.9, "HSE06": 5.1, "DD-PBE0": 5.2, "HISS": 2.7, "HSE06, relaxed": 5.2}, "range_in_decades": 3.2, "H's_rate_over_D's": 1.9}}}, {"hop": "H moves among the metals", "saddles_on_the_way": 2, "H_moves_Å": [3.07], "film's_change": {"furthest_move": "O by 1.66 Å", "move_over_0.5_Å": "6 O", "bonds_broken": "5 In–O", "bonds_made": "7 In–O"}, "saddle": {"its_unstable_mode_moves_most": "H", "hydrogen": [{"nearest_O_Å": 2.088, "its_metals": "In at 1.77 Å (5 O)", "Bader_charge_e": -0.34}], "atoms_within_3.5_Å_of_the_moving_H_xyz": "H 0.00 0.00 0.00; In -0.27 0.81 1.55; O -0.64 -1.00 -1.72; O 1.01 2.07 -0.08; O -1.36 -1.17 1.76; In -1.74 -1.85 -0.22; In -0.20 1.92 -1.88; In 1.27 -2.05 -1.46; O 2.74 -0.90 -0.31; O 0.16 -2.98 0.22; O 1.17 -0.60 2.70; O -1.91 2.16 1.11; In 2.83 1.26 -0.65", "imaginary_wavenumber_cm⁻¹": 220}, "end": {"hydrogen_is": "H on metal", "hydrogen": [{"nearest_O_Å": 2.422, "its_metals": "In at 1.75 Å (5 O), In at 1.90 Å (5 O)", "Bader_charge_e": -0.41}]}, "end_over_the_start_eV": {"r²SCAN": 0.56, "HSE06": 0.68, "DD-PBE0": 0.67, "HISS": 0.79, "HSE06, relaxed": 0.67}, "barrier_eV": {"r²SCAN": 2.18, "HSE06": 2.29, "DD-PBE0": 2.28, "HISS": 2.54, "HSE06, relaxed": 2.27}, "barrier's_range_across_methods": {"eV": 0.36, "percent_of_their_mean": 16}, "zero-point_change_eV": -0.05, "rates": {"100 °C": {"prefactor_THz": 100.0, "log10_of_the_rate_per_second": {"r²SCAN": -15.4, "HSE06": -16.9, "DD-PBE0": -16.8, "HISS": -20.3, "HSE06, relaxed": -16.7}, "range_in_decades": 4.9, "H's_rate_over_D's": 1.4}, "250 °C": {"prefactor_THz": 87.0, "log10_of_the_rate_per_second": {"r²SCAN": -7.1, "HSE06": -8.1, "DD-PBE0": -8.1, "HISS": -10.5, "HSE06, relaxed": -8.0}, "range_in_decades": 3.5, "H's_rate_over_D's": 1.3}, "400 °C": {"prefactor_THz": 80.0, "log10_of_the_rate_per_second": {"r²SCAN": -2.4, "HSE06": -3.2, "DD-PBE0": -3.2, "HISS": -5.1, "HSE06, relaxed": -3.1}, "range_in_decades": 2.7, "H's_rate_over_D's": 1.3}}}]}], "note_on_the_runs": "A run of rough relaxations has up to four, with the time of all and the steps of the longest.", "run_times": ["rough r²SCAN relaxations of a search, in our DFT code, 18 runs (150 atoms): 311 to 2,182 s each on 4 vCPUs (AMD EPYC, Intel Xeon).", "rough r²SCAN bands, with their saddles and descents, in our DFT code, 31 runs (150 atoms): 687 to 3,396 s each on 4 vCPUs (AMD EPYC, Intel Xeon).", "r²SCAN saddle search and single point, in our DFT code, 3 runs (150 atoms): 227 to 515 s each on 8 vCPUs (Intel Xeon).", "single points in HSE06, DD-PBE0, HISS, with the search for lower states, in our DFT code, 5 runs (150 atoms): 639 to 1,514 s each on 16 vCPUs (AMD EPYC, Intel Xeon).", "HSE06 saddle search and single point, in our DFT code, 3 runs (150 atoms): 606 to 1,915 s each on 16 vCPUs (AMD EPYC, Intel Xeon).", "r²SCAN relaxation and single point, in our DFT code, 3 runs (150 atoms): 134 to 192 s each on 8 vCPUs (AMD EPYC, Intel Xeon).", "HSE06 relaxation and single point, in our DFT code, 3 runs (150 atoms): 377 to 972 s each on 16 vCPUs (AMD EPYC, Intel Xeon).", "the whole cell's rough r²SCAN force constants, by finite differences, in our DFT code, 4 runs (150 atoms): 151 to 159 s each on one H100.", "single points in HSE06, DD-PBE0, HISS, with the search for lower states, in our DFT code (150 atoms): 1,339 s on 32 vCPUs (AMD EPYC)."]}